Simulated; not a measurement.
{"formula": "Zr5Mn4Pd", "space_group": "P4/mmm", "property": "magnetic ground state among collinear orders", "method": {"name": "r²SCAN", "program": "dft", "known_error": "On metals of V to Ni other than oxides and halides in our tests, it told rightly whether a magnet has a net moment or is an antiferromagnet in 82 of 96, made strong magnets' net moments 14% too large on average, and gave moments to 13 of 22 that have no magnetic order. Its competing phases and elements may have used any of our builds. Put on one zero, their energies agreed within 0.13 meV per atom in nine of ten, but about one magnetic run in fifty ended in another state."}, "notes": ["The moments are spins alone, and a site's is that within a sphere whose radius is about 0.4 of its atom's shortest bond.", "A label such as Zr2 counts that element's sites, in the structure's order.", "Plain r²SCAN's moments in the antiferromagnetic metals that we tested were about right where the measured ones are large, but 1 to 2 μB too high where those are about 2 μB or less. Plain r²SCAN also gives moments, small or large, to many metals that have no magnetic order.", "r²SCAN's large moments on Mn made several metals' volumes over 5% too large in our tests."], "caution": "Some of these results are doubtful; see the notes after them.", "structure": {"cell": {"a": 3.121, "c": 19.384}, "sites": [["Zr", "1a", 0, 0, 0], ["Zr", "2g", 0, 0, 0.2037], ["Zr", "2g", 0, 0, 0.4021], ["Mn", "2h", 0.5, 0.5, 0.1002], ["Mn", "2h", 0.5, 0.5, 0.3047], ["Pd", "1d", 0.5, 0.5, 0.5]], "relaxed_in": "r²SCAN", "starting_structure": "a guess, made by putting other elements into a known structure and scaling its cell"}, "values": {"magnetic_order": "antiferromagnetic", "kind_of_order_is_decided_in_this_method": false, "net_moment_μB_per_formula_unit": 0.0, "site_moments_μB": {"Zr2": [0.67, -0.67], "Zr3": [0.5, -0.5], "Mn1": [3.72, -3.72], "Mn2": [3.65, -3.65], "Pd": [0.06, -0.06]}, "list_of_orders": [{"order": "parallel spins on Mn1 and Mn2 with Zr1, Zr2 and Zr3 opposed", "energy_meV_per_magnetic_atom": 0}, {"order": "the ground state's order (spins opposed in none of the Mn1–Mn1 pairs at 3.16 Å, all at 3.84 Å, none of the Mn1–Mn2 pairs at 3.85 Å and none of the Mn2–Mn2 pairs at 7.42 Å)", "energy_meV_per_magnetic_atom": 4.4}, {"order": "spins opposed in none of the Mn1–Mn1 pairs at 3.16 Å, all at 3.84 Å, none of the Mn1–Mn2 pairs at 3.85 Å and all of the Mn2–Mn2 pairs at 7.42 Å", "energy_meV_per_magnetic_atom": 5.5}, {"order": "spins opposed in all of the Mn1–Mn1 pairs at 3.16 Å, all at 3.84 Å, all of the Mn1–Mn2 pairs at 3.85 Å and all of the Mn2–Mn2 pairs at 7.42 Å", "energy_meV_per_magnetic_atom": 311}]}, "ground_state": {"method": "r²SCAN", "program": "dft", "energy_above_hull_meV_per_atom": 106}, "notes_on_the_results": {"notes": ["By their coarse meshes of k-points, the list's energies can be several meV off.", "The crystal's relaxation moved far from the starting structure.", "The magnetic order is undecided, since the lowest states are too close to rank with confidence. One of them has a net moment of 10.1 μB per formula unit, and the values are for another. Spins are parallel out to 3.12 Å, and opposed in all of the Mn1–Mn1 pairs at 3.89 Å and in none of the Mn1–Mn2 pairs at 3.96 Å.", "This is the lowest state found from 32 collinear starts. The list's distances and energies, per Mn, are from rougher runs with fewer k-points, on the structure relaxed from parallel spins. With the two compared states relaxed and with the full k-points, this state lies 2.1 meV per Mn below the state whose large Mn spins are parallel. The list leaves out further states, from +5.8 up."]}}